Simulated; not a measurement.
{"formula": "SrGdAl3O7", "space_group": "Cmm2", "property": "magnetic ordering temperature, exchange couplings and magnons", "method": {"name": "r²SCAN fit to collinear orders' energies, with a classical Monte Carlo", "program": "The DFT code and UppASD 6.0.2", "known_error": "Our tests had too few crystals with such spins to give its error."}, "notes": ["These values belong to the calculated collinear order, which may well not be the real one, and another order would have others.", "The couplings are from the energies of collinear orders, with the relaxed crystal held. 13 runs were made, in cells of up to 48 atoms. The k-meshes have 16 to 32 points.", "The model leaves out anisotropy, which can hold a collinear order against a small gain.", "The Curie–Weiss temperature is much rougher than an ordering temperature, and can have the wrong sign where couplings compete.", "A coupling's neighbours are the number of such pairs that an atom of its first site has, on average.", "With the same couplings, quantum spins S would have mean-field and Curie–Weiss temperatures (S + 1)/S times as large as these classical ones.", "The model leaves out the spins' dipolar energy, which matters where they order at a few kelvin.", "The remaining notes are on the crystal's structure and ground state.", "The gap in r²SCAN is typically 20 to 30% too narrow, by our tests.", "r²SCAN can choose the wrong magnetic order, or give one to a crystal that really has none."], "caution": "Some of these results are doubtful; see the notes after them.", "values": {"neel_temperature_K": null, "mean_field_temperature_K": null, "curie_weiss_temperature_K": -1.8, "model_keeps_the_order": false, "magnon_bandwidth_meV": null, "mean_spins_with_what_they_induce_μB": {"Gd": 7.0}, "chief_couplings": [{"pair": "Gd–Gd", "distance_Å": 3.53, "neighbours": 1, "spins": "opposed", "J_meV": -0.48}, {"pair": "Gd–Gd", "distance_Å": 5.14, "neighbours": 2, "spins": "parallel", "J_meV": 0.0}, {"pair": "Gd–Gd", "distance_Å": 5.89, "neighbours": 2, "spins": "opposed", "J_meV": 0.0}, {"pair": "Gd–Gd", "distance_Å": 6.24, "neighbours": 2, "spins": "opposed", "J_meV": 0.0}]}, "structure": {"cell": {"a": 10.979, "b": 11.11, "c": 5.143}, "sites": [["Sr", "4e", 0, 0.1612, 0], ["Gd", "4d", 0.3395, 0, 0.0239], ["Al", "4c", 0.25, 0.25, 0.5025], ["Al", "4d", 0.1481, 0, 0.4699], ["Al", "4e", 0, 0.3594, 0.5489], ["O", "2a", 0, 0, 0.3545], ["O", "2b", 0, 0.5, 0.7067], ["O", "4d", 0.159, 0, 0.8043], ["O", "4e", 0, 0.3724, 0.2116], ["O", "8f", 0.1258, 0.2905, 0.6956], ["O", "8f", 0.2185, 0.1226, 0.307]], "relaxed_in": "r²SCAN", "starting_structure": "a guess, made by putting other elements into another crystal's structure, and relaxing or resizing it with learned potentials"}, "ground_state": {"method": "r²SCAN", "program": "dft", "energy_above_hull_meV_per_atom": 11, "magnetic_order": "antiferromagnetic", "kind_of_order_is_decided_in_this_method": false}, "notes_on_the_results": {"notes": ["They are fitted to E = −Σ J e·e over pairs of unit vectors, so a positive J favours parallel spins. There are 5 couplings, out to 7.5 Å, which take in those of longer bonds. Of the couplings, 1 is too small to tell from none, and taken as none. The fit misses the energies by 0.00 meV per spin, where those energies span 0.49 meV per spin.", "All of one atom's couplings add up to: Gd +0.46 meV. In such a sum each counts as positive where it favours this order. In the model, parallel spins lie 0.47 meV per spin above this order, with the structure held.", "Cooled in UppASD, the model ends in another collinear order, 0.01 meV per spin below this order. That gain is 6.1% of the cooled state's energy. In that state the Gd–Gd pairs at 5.14 Å that are parallel in this order have a mean cosine of −1.00, and the Gd–Gd pairs at 6.24 Å that are opposed in this order have a mean cosine of +1.00.", "In a classical Monte Carlo (UppASD) it is disordered even at a twenty-fifth of the 1.9 K of mean field, so no ordering temperature or magnons are given. Its couplings of over a twentieth of the strongest join the spins only into small groups.", "The remaining notes are on the crystal's structure and ground state.", "The magnetic order is undecided, since the lowest states are too close to rank with confidence."]}, "run_times": {"this_property": ["r²SCAN single point, 2 runs (24 atoms, 32 k-points, spin-polarised): 27 to 33 s each on 4 vCPUs (Intel Xeon).", "r²SCAN single point, 11 runs (48 atoms, spin-polarised): from 13 s to 48 s (both of those: 18 k-points) on 16 vCPUs, summing to 4.4 min.", "UppASD, classical Heisenberg Monte Carlo temperature scan with the model's ground state (2 spins and 7 couplings per cell, supercells of some thousands of spins): 9 s on 16 vCPUs (Intel Xeon).", "Together these used 77 vCPU-minutes."]}}